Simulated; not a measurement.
{"material": "Immm Ti₃B₄(001) on I-42d ZnSnAs₂(101)", "family": "metals on semiconductors and insulators", "design": {"substrate": "ZnSnAs2", "film": "Ti3B4", "fit": 1}, "method": "One abrupt interface between two stoichiometric slabs in vacuum, at 0 K, with the film strained to the substrate. Indices are on the axes of each space group's standard setting. Each crystal was relaxed beforehand in r²SCAN+rVV10 in VASP. The learned potential PET-MAD ranked its faces and endings, and with D3 chose the arrangement, and but for magnetic metals and some other magnets set the film's thinning and inner displacements and each slab's far face, which DFT holds as they are. r²SCAN+rVV10 in our DFT code (PAW, 480 eV, dipole correction) relaxed up to 6 Å on each side of the interface, and the same atoms of each slab alone, for up to three pairs of endings. The values are those of the pair with the highest work of separation less the cost of its two cuts, which is the potential's less what the bare slabs gain in DFT. Band edges are those of the unstrained bulk crystals in HSE06, plus any spin–orbit shift from r²SCAN in VASP, lined up by the atoms' potentials in each slab's middle, and followed to the interface along any field there.", "check_against_measurements": {"summary": "The barriers were compared with published measurements on 249 pairs, whatever face was measured and with a pair's two barriers related by its measured gap, and were 0.45 eV off for electrons and 0.53 for holes (root mean square), with the largest misses on wide gaps. Their differences between two substrates under one metal beat predicting none, though for electrons only narrowly without the gaps of over 5 eV, but those between two metals on one substrate didn't: they were 0.44 eV off against 0.38, though 70% of those measured at 0.2 eV or more had the right sign. The works were compared with those of 62 pairs, mostly from liquid drops on ceramics or glass and then raised by 28% (the median by which the solid metals' calculated surface energies exceed their liquids' measured surface tensions), and were 0.76 J/m² too high on average, most of all on nitrides, SiC and diamond, and their differences were worse than predicting none (1.04 against 0.54 J/m²). The dipole is unchecked. Where two metals' barriers were calculated to differ by 0.65 eV or more, the measured difference was typically a third of that, so a ranking of metals is the calculation's, and may not hold in real contacts. The 25 electron barriers that were calculated at 0.6 eV or less, with 1.5 eV or more for holes, were 0.5 eV too low on average. About a fifth of the library was added after this comparison: most of its magnets, ordered alloys and semimetals, every crystal of over 24 atoms, and those with Pr, Nd or a noble gas. Eleven electron barriers with those metals, seven of them Cr's, were then 0.77 eV off, or 0.43 without Cr on BN, which was 2.2 eV too low. Three more were stopped unfinished.", "properties": {"electron barrier": {"bar": "missed, with an error in a change of substrate of 0.63 eV, against a bar of 0.40 and 1.31 for predicting no change", "least_change_taken_as_resolved": "0.65 eV"}, "hole barrier": {"bar": "missed, with an error in a change of substrate of 0.80 eV, against a bar of 0.40 and 1.71 for predicting no change", "least_change_taken_as_resolved": "0.8 eV"}}, "failed": {"a barrier's change between two metals on one substrate": "an error of 0.44 eV, against a bar of 0.40 and 0.38 for predicting no change", "work of separation": "an error in a change of 1.04 J/m², against a bar of 0.45 and 0.54 for predicting no change"}}, "known_limit": "Against measurements of liquid metals on crystals with a gap, this method's works of separation did worse than predicting no change. They are those of ideal, clean faces, and can be many times the measured ones, above all on diamond, SiC and nitrides. Our DFT code often warns that a k-mesh, which is shifted off Γ, lacks the crystal's symmetry. For 107 bulk crystals with that warning, the HSE06 gaps were within 0.1 eV of VASP's. Its effect on the slabs is untested.", "warnings": ["Nothing tests how far the two crystals would react in time, or whether this interface could be grown. Other faces, endings or oxygen contents can give very different values."], "caution": "Some of these results are doubtful; see the notes after them.", "substrate": {"formula": "ZnSnAs2", "space_group": "I-42d", "lattice_lengths_A": [5.851, 5.851, 11.709], "face": "(101)", "cells_in_the_ending": 2, "outer_planes_before_relaxing": "Zn, As at 0.7 Å, Zn at 1.3 Å, As₂ at 1.8 Å", "on_the_relaxed_bare_face": "each element's outermost atom lies at a depth of 0.0 Å for As, 0.6 Å for Zn and 2.1 Å for Sn", "hse06_gap_eV": 0.64, "r2scan_rvv10_gap_without_spin_orbit_coupling_eV": 0.35, "spin_orbit_coupling_included": true, "bare_ionisation_energy_eV": 5.03, "bare_electron_affinity_eV": 4.39}, "film": {"formula": "Ti3B4", "space_group": "Immm", "lattice_lengths_A": [3.033, 3.254, 13.715], "face": "(001)", "cells_in_the_ending": 1, "outer_planes_before_relaxing": "Ti, B at 0.7 Å, B at 1.7 Å, Ti at 2.5 Å", "on_the_relaxed_bare_face": "each element's outermost atom lies at a depth of 0.0 Å for Ti and 0.7 Å for B", "note": "The lattice lengths are the unstrained crystal's, and the bare levels the strained film's.", "bare_work_function_eV": 3.87}, "fit": "8 cells of Ti₃B₄(001) on 2 of ZnSnAs₂(101), with [100] along [010], in 76.6 Å² and 192 atoms; the film is strained by +0.6% and −3.6% in the plane and +0.2% along its normal", "values": {"electron_barrier_eV": 0.2, "hole_barrier_eV": 0.44, "work_of_separation_J_per_m2": 2.22, "shortest_distance_across_A": 2.16, "interface_dipole_eV": -0.71}, "standard_errors": {"electron_barrier_eV": 0.2, "hole_barrier_eV": 0.2, "interface_dipole_eV": 0.2}, "definitions": {"electron_barrier_eV": "The substrate's conduction edge less the Fermi level.", "hole_barrier_eV": "The Fermi level less the substrate's valence edge.", "work_of_separation_J_per_m2": "The energy to part the interface into two relaxed slabs, with the film still strained.", "shortest_distance_across_A": "The shortest distance between an atom of the substrate and one of the film.", "interface_dipole_eV": "How far joining raises the film's levels against the substrate's, from where a common vacuum level puts them.", "standard_errors": "Rough allowances for tied endings, a field in a slab, charge in r²SCAN's bands or a semimetal's gap on the k-mesh. They aren't statistical, and leave out the method's own error."}, "search": ["the learned potential PET-MAD, with D3's dispersion, relaxed 32 placings, and has a work of separation of 2.66 J/m² for this one", "ZnSnAs₂(101) is made neutral by a partly filled outer plane, and ends, before relaxing and in 2 cells of its face, in Zn, As at 0.7 Å, Zn at 1.3 Å, As₂ at 1.8 Å", "Ti₃B₄ ends, before relaxing and in one cell of its face, in Ti, B at 0.7 Å, B at 1.7 Å, Ti at 2.5 Å"], "other_endings": [], "bonding": "shortest distance across 2.16 Å (B–As, the film's atom first); contacts within 1.17 times their covalent radii and 0.7 Å of both atoms' shortest: B–As 2.6 per nm² at 2.16–2.17 Å, B–Zn 1.3 per nm² at 2.25 Å, Ti–As 14.4 per nm² at 2.50–2.99 Å, Ti–Zn 10.4 per nm² at 2.59–3.06 Å, Ti–Sn 3.9 per nm² at 2.97–3.07 Å", "structure": {"cell_A": [[5.851, 0.0, 0.0], [0.0, 13.089, 0.0], [0.0, 0.0, 51.84]], "symbols": "Zn As Zn As As Sn Sn As As Sn Sn As As Zn Zn As As Zn Zn As As Sn Sn As As Sn Sn As As Zn Zn As As Zn Zn As As Sn Sn As As Sn Sn As As Zn Zn As As Zn Zn As As Sn Sn As As Sn Sn As As Zn Zn As As Zn Zn As As Sn Sn As As Sn Sn As As Zn As Zn Ti B B Ti B B Ti Ti B B Ti B B Ti Ti B B Ti B B Ti Ti B B Ti B B Ti Ti B B Ti B B Ti Ti B B Ti B B Ti Ti B B Ti B B Ti Ti B B Ti B B Ti Ti B B Ti B B Ti Ti B B Ti B B Ti Ti B B Ti B B Ti Ti B B Ti B B Ti Ti B B Ti B B Ti Ti B B Ti B B Ti Ti B B Ti B B Ti Ti B B Ti B B Ti", "substrate_atoms": 80, "positions_from_the_learned_potential_A": [[0.04, 0.65, 7.09], [1.7, 2.16, 6.54], [0.47, 3.81, 7.82], [4.28, 12.25, 7.9], [1.62, 5.97, 7.82], [2.92, 1.29, 8.68], [0.33, 7.77, 9.13], [1.69, 9.93, 9.14], [4.54, 3.26, 9.38], [5.84, 11.76, 9.98], [2.95, 5.23, 9.97], [1.46, 0.71, 10.8], [4.32, 7.31, 10.84], [0.03, 2.61, 11.33], [2.84, 9.26, 11.25], [4.24, 11.14, 11.96], [1.33, 4.6, 11.96], [2.93, 0.01, 12.61], [0.0, 6.55, 12.61], [4.39, 1.91, 13.14], [1.46, 8.46, 13.14], [2.93, 3.94, 13.92], [0.0, 10.48, 13.92], [1.6, 12.44, 14.57], [4.53, 5.9, 14.57], [0.0, 1.32, 15.23], [2.93, 7.86, 15.23], [1.46, 3.34, 16.0], [4.39, 9.89, 16.0], [0.0, 5.24, 16.54], [2.93, 11.79, 16.54], [4.25, 0.66, 17.19], [1.32, 7.21, 17.19], [2.93, 2.63, 17.84], [0.0, 9.17, 17.84], [4.39, 4.53, 18.37], [1.46, 11.07, 18.37], [2.93, 6.55, 19.15], [0.0, 0.01, 19.15], [1.6, 1.97, 19.81], [4.53, 8.51, 19.81], [0.0, 3.93, 20.46], [2.93, 10.48, 20.46], [1.46, 5.96, 21.24], [4.39, 12.5, 21.24], [0.0, 7.86, 21.77], [2.93, 1.31, 21.77], [4.25, 3.28, 22.42], [1.32, 9.82, 22.42], [2.93, 5.24, 23.08], [0.0, 11.79, 23.08], [4.39, 7.14, 23.61], [1.46, 0.6, 23.61], [2.93, 9.17, 24.39], [0.0, 2.62, 24.39], [1.6, 4.58, 25.04], [4.53, 11.13, 25.04], [0.0, 6.55, 25.69], [2.93, 0.0, 25.69], [1.46, 8.57, 26.47], [4.39, 2.03, 26.47], [0.0, 10.47, 27.0], [2.93, 3.93, 27.0], [4.23, 5.91, 27.65], [1.28, 12.45, 27.62], [2.96, 7.87, 28.4], [5.8, 1.3, 28.31], [4.53, 9.69, 28.85], [1.36, 3.26, 28.72], [2.84, 11.59, 29.55], [0.05, 5.37, 29.6], [1.75, 7.08, 30.77], [4.21, 0.81, 30.24], [0.74, 9.66, 30.69], [2.25, 2.52, 31.02], [1.31, 12.36, 32.1], [4.67, 3.67, 31.25], [4.04, 5.99, 31.72], [4.17, 9.06, 32.08], [4.34, 12.25, 31.94], [4.24, 12.34, 45.3], [5.7, 10.7, 44.63], [1.31, 0.88, 43.7], [5.7, 12.34, 42.84], [1.31, 0.88, 41.94], [5.7, 0.88, 41.02], [1.32, 12.34, 40.31], [5.7, 10.7, 38.51], [4.24, 12.34, 37.8], [5.7, 12.34, 36.88], [4.24, 0.89, 36.01], [5.69, 12.35, 35.1], [1.31, 12.36, 34.27], [5.7, 0.97, 33.45], [4.24, 9.07, 45.3], [5.7, 7.43, 44.63], [1.31, 10.7, 43.7], [5.7, 9.06, 42.84], [1.31, 10.7, 41.94], [5.7, 10.7, 41.02], [1.32, 9.06, 40.31], [5.7, 7.43, 38.51], [4.24, 9.06, 37.8], [5.7, 9.06, 36.88], [4.24, 10.7, 35.99], [5.71, 9.04, 35.12], [1.32, 9.04, 34.25], [5.75, 10.64, 33.47], [4.24, 5.79, 45.3], [5.7, 4.16, 44.63], [1.31, 7.43, 43.7], [5.7, 5.79, 42.84], [1.31, 7.43, 41.94], [5.7, 7.43, 41.02], [1.32, 5.79, 40.31], [5.7, 4.15, 38.51], [4.24, 5.79, 37.8], [5.7, 5.79, 36.88], [4.24, 7.41, 35.98], [5.7, 5.8, 35.1], [1.32, 5.77, 34.23], [5.78, 7.44, 33.4], [4.24, 2.52, 45.3], [5.7, 0.88, 44.63], [1.31, 4.15, 43.7], [5.7, 2.52, 42.84], [1.31, 4.16, 41.94], [5.7, 4.16, 41.02], [1.32, 2.52, 40.31], [5.7, 0.88, 38.51], [4.24, 2.52, 37.82], [5.7, 2.52, 36.91], [4.24, 4.16, 36.0], [5.7, 2.52, 35.15], [1.31, 2.53, 34.29], [5.72, 4.14, 33.49], [1.31, 12.34, 45.3], [2.78, 10.7, 44.63], [4.24, 0.88, 43.7], [2.78, 12.34, 42.84], [4.24, 0.88, 41.94], [2.78, 0.88, 41.02], [4.24, 12.34, 40.31], [2.78, 10.7, 38.51], [1.31, 12.34, 37.8], [2.78, 12.34, 36.88], [1.31, 0.89, 36.01], [2.79, 12.35, 35.1], [4.24, 12.35, 34.21], [2.77, 0.96, 33.44], [1.31, 9.07, 45.3], [2.78, 7.43, 44.63], [4.24, 10.7, 43.7], [2.78, 9.06, 42.84], [4.24, 10.7, 41.94], [2.78, 10.7, 41.02], [4.24, 9.06, 40.31], [2.78, 7.43, 38.51], [1.31, 9.06, 37.8], [2.78, 9.06, 36.89], [1.31, 10.7, 35.99], [2.77, 9.04, 35.12], [4.24, 9.03, 34.26], [2.75, 10.67, 33.48], [1.31, 5.79, 45.3], [2.78, 4.16, 44.63], [4.24, 7.43, 43.7], [2.78, 5.79, 42.84], [4.24, 7.43, 41.94], [2.78, 7.43, 41.02], [4.24, 5.79, 40.31], [2.78, 4.15, 38.51], [1.32, 5.79, 37.8], [2.78, 5.79, 36.88], [1.31, 7.42, 36.0], [2.78, 5.79, 35.09], [4.24, 5.8, 34.21], [2.71, 7.41, 33.43], [1.31, 2.52, 45.3], [2.78, 0.88, 44.63], [4.24, 4.15, 43.7], [2.78, 2.52, 42.84], [4.24, 4.16, 41.94], [2.78, 4.16, 41.02], [4.24, 2.52, 40.31], [2.78, 0.88, 38.51], [1.31, 2.52, 37.82], [2.78, 2.52, 36.9], [1.31, 4.16, 36.0], [2.78, 2.53, 35.14], [4.24, 2.52, 34.28], [2.8, 4.1, 33.43]], "relaxed_positions_A": [[0.04, 0.65, 7.09], [1.7, 2.16, 6.54], [0.47, 3.81, 7.82], [4.28, 12.25, 7.9], [1.62, 5.97, 7.82], [2.92, 1.29, 8.68], [0.33, 7.77, 9.13], [1.69, 9.93, 9.14], [4.54, 3.26, 9.38], [5.84, 11.76, 9.98], [2.95, 5.23, 9.97], [1.46, 0.71, 10.8], [4.32, 7.31, 10.84], [0.03, 2.61, 11.33], [2.84, 9.26, 11.25], [4.24, 11.14, 11.96], [1.33, 4.6, 11.96], [2.93, 0.01, 12.61], [0.0, 6.55, 12.61], [4.39, 1.91, 13.14], [1.46, 8.46, 13.14], [2.93, 3.94, 13.92], [0.0, 10.48, 13.92], [1.6, 12.44, 14.57], [4.53, 5.9, 14.57], [0.0, 1.32, 15.23], [2.93, 7.86, 15.23], [1.46, 3.34, 16.0], [4.39, 9.89, 16.0], [0.0, 5.24, 16.54], [2.93, 11.79, 16.54], [4.25, 0.66, 17.19], [1.32, 7.21, 17.19], [2.93, 2.63, 17.84], [0.0, 9.17, 17.84], [4.39, 4.53, 18.37], [1.46, 11.07, 18.37], [2.93, 6.55, 19.15], [0.0, 0.01, 19.15], [1.6, 1.97, 19.81], [4.53, 8.51, 19.81], [0.0, 3.93, 20.46], [2.93, 10.48, 20.46], [1.46, 5.96, 21.24], [4.39, 12.5, 21.24], [0.0, 7.86, 21.77], [2.93, 1.31, 21.77], [4.25, 3.28, 22.42], [1.32, 9.82, 22.42], [2.93, 5.24, 23.08], [0.0, 11.79, 23.08], [4.39, 7.14, 23.61], [1.46, 0.6, 23.61], [2.93, 9.17, 24.39], [0.0, 2.62, 24.39], [1.6, 4.58, 25.04], [4.53, 11.13, 25.04], [0.0, 6.55, 25.69], [2.93, 0.0, 25.69], [1.46, 8.57, 26.47], [4.39, 2.03, 26.47], [0.0, 10.47, 27.0], [2.93, 3.93, 27.0], [4.25, 5.91, 27.67], [1.28, 12.44, 27.56], [2.97, 7.87, 28.41], [5.82, 1.28, 28.29], [4.56, 9.69, 28.87], [1.4, 3.21, 28.72], [2.78, 11.53, 29.49], [0.13, 5.34, 29.57], [1.81, 7.08, 30.74], [4.23, 0.63, 30.12], [0.74, 9.68, 30.73], [2.45, 2.42, 30.95], [1.31, 12.41, 32.14], [4.75, 3.76, 31.28], [4.02, 6.01, 31.79], [4.13, 9.06, 32.14], [4.3, 12.28, 32.01], [4.2, 12.35, 45.38], [5.66, 10.71, 44.7], [1.28, 0.89, 43.78], [5.66, 12.35, 42.91], [1.28, 0.9, 42.01], [5.67, 0.9, 41.09], [1.28, 12.35, 40.39], [5.67, 10.71, 38.59], [4.2, 12.35, 37.86], [5.67, 12.35, 36.93], [4.2, 0.91, 36.06], [5.66, 12.37, 35.16], [1.27, 12.37, 34.31], [5.67, 0.98, 33.54], [4.2, 9.08, 45.38], [5.66, 7.44, 44.7], [1.28, 10.71, 43.78], [5.66, 9.08, 42.91], [1.28, 10.71, 42.01], [5.67, 10.71, 41.09], [1.28, 9.08, 40.39], [5.67, 7.44, 38.59], [4.2, 9.07, 37.87], [5.66, 9.07, 36.94], [4.2, 10.71, 36.03], [5.67, 9.05, 35.17], [1.28, 9.05, 34.3], [5.71, 10.66, 33.5], [4.2, 5.81, 45.38], [5.66, 4.17, 44.7], [1.28, 7.44, 43.78], [5.66, 5.8, 42.91], [1.28, 7.44, 42.01], [5.67, 7.44, 41.09], [1.28, 5.8, 40.39], [5.67, 4.17, 38.59], [4.2, 5.8, 37.87], [5.67, 5.8, 36.94], [4.2, 7.42, 36.04], [5.67, 5.81, 35.17], [1.28, 5.77, 34.28], [5.71, 7.43, 33.49], [4.2, 2.53, 45.38], [5.66, 0.9, 44.7], [1.28, 4.17, 43.78], [5.66, 2.53, 42.91], [1.28, 4.17, 42.01], [5.67, 4.17, 41.09], [1.28, 2.53, 40.39], [5.67, 0.89, 38.59], [4.2, 2.53, 37.89], [5.66, 2.53, 36.96], [4.2, 4.17, 36.06], [5.66, 2.54, 35.21], [1.27, 2.55, 34.34], [5.68, 4.15, 33.57], [1.28, 12.35, 45.38], [2.74, 10.71, 44.7], [4.2, 0.89, 43.78], [2.74, 12.35, 42.91], [4.2, 0.9, 42.01], [2.74, 0.9, 41.09], [4.2, 12.35, 40.39], [2.74, 10.71, 38.59], [1.28, 12.35, 37.86], [2.74, 12.35, 36.93], [1.28, 0.9, 36.06], [2.75, 12.36, 35.16], [4.21, 12.38, 34.26], [2.72, 0.98, 33.53], [1.28, 9.08, 45.38], [2.74, 7.44, 44.7], [4.2, 10.71, 43.78], [2.74, 9.08, 42.91], [4.2, 10.71, 42.01], [2.74, 10.71, 41.09], [4.2, 9.08, 40.39], [2.74, 7.44, 38.59], [1.28, 9.07, 37.87], [2.75, 9.07, 36.94], [1.28, 10.71, 36.05], [2.74, 9.06, 35.18], [4.2, 9.05, 34.3], [2.72, 10.68, 33.53], [1.28, 5.81, 45.38], [2.74, 4.17, 44.7], [4.2, 7.44, 43.78], [2.74, 5.8, 42.91], [4.2, 7.44, 42.01], [2.74, 7.44, 41.09], [4.2, 5.8, 40.39], [2.74, 4.17, 38.59], [1.28, 5.81, 37.87], [2.74, 5.8, 36.94], [1.28, 7.42, 36.05], [2.74, 5.79, 35.16], [4.2, 5.8, 34.27], [2.68, 7.42, 33.5], [1.28, 2.53, 45.38], [2.74, 0.9, 44.7], [4.2, 4.17, 43.78], [2.74, 2.53, 42.91], [4.2, 4.17, 42.01], [2.74, 4.17, 41.09], [4.2, 2.53, 40.39], [2.74, 0.89, 38.59], [1.28, 2.53, 37.88], [2.74, 2.53, 36.96], [1.28, 4.17, 36.06], [2.74, 2.55, 35.2], [4.2, 2.54, 34.33], [2.77, 4.11, 33.49]], "largest_force_eV_per_A": 0.037}, "notes_on_the_results": {"warnings": ["ZnSnAs₂'s bare levels, and so the dipole, are those of its partly filled plane, and may be far from a real surface's. So may the line-up, where the crystals hardly bond.", "The Fermi level has reached r²SCAN's own conduction band, whose carriers hold it back, so the barriers are less sure. The edges are read just behind the relaxed atoms.", "The joined cell has rearranged, moving an atom of Zn in ZnSnAs₂ by 2.7 Å, and another search could end elsewhere.", "Alone, the slab of ZnSnAs₂ has rearranged, moving an atom of Zn by 1.2 Å. Its bare levels are that slab's, and the work is measured against it."]}, "run_times": ["structure search with the learned potential PET-MAD and D3 (192 atoms): 464 s on 16 vCPUs (AMD EPYC).", "r²SCAN+rVV10 potentials and edges of a bulk crystal in our DFT code (8 atoms): 6 s on 16 vCPUs (AMD EPYC).", "HSE06 band edges of a bulk crystal in our DFT code (8 atoms): 9 s on 16 vCPUs (AMD EPYC).", "r²SCAN+rVV10 relaxation of a slab in our DFT code, 3 runs (80 to 192 atoms): 148 to 1,159 s each on 16 vCPUs (Intel Xeon).", "r²SCAN+rVV10 single point of a slab in our DFT code (192 atoms): 737 s on 60 vCPUs (Intel Xeon).", "r²SCAN+rVV10 single point of a slab in our DFT code, 2 runs (80 to 112 atoms): 167 to 234 s each on 16 vCPUs (Intel Xeon)."]}